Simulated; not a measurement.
{"formula": "Ba3TaP3O", "space_group": "Pnma", "property": "effective masses", "method": {"name": "r²SCAN+rVV10 without spin–orbit coupling or phonons, as the bare bands' conductivity masses, averaged over each edge's carriers at 300 K", "program": "The DFT code and BoltzTraP2 26.3.1", "known_error": "In our tests against HSE06 with spin–orbit coupling, r²SCAN's mean masses were 8% off for the electrons of 12 semiconductors and 13% off for the holes of nine, which were mostly too light."}, "notes": ["A carrier's mass is the harmonic mean over directions.", "The distance to the next band is the least at one k-point, among the states within 0.1 eV of the edge.", "Coordinates of k are in the reciprocal axes of the conventional cell.", "The remaining notes are on the crystal's structure and ground state.", "The gap in r²SCAN+rVV10 is typically 20 to 30% too narrow, by our tests."], "structure": {"cell": {"a": 6.636, "b": 10.915, "c": 13.258}, "sites": [["Ba", "4c", 0.2246, 0.25, 0.1291], ["Ba", "8d", 0.2463, 0.5449, 0.3674], ["Ta", "4c", 0.1664, 0.25, 0.5454], ["P", "4c", 0.2269, 0.25, 0.3688], ["P", "8d", 0.2368, 0.5582, 0.1163], ["O", "4c", 0.3851, 0.25, 0.9468]], "relaxed_in": "r²SCAN+rVV10", "starting_structure": "a guess, made by putting other elements into another crystal's structure, and relaxing or resizing it with learned potentials"}, "values": {"electron_mass_mₑ": 0.96, "electron_masses_by_direction_mₑ": {"along a": 0.64, "along b": 0.98, "along c": 1.8}, "electron_density_of_states_mass_mₑ": 1.9, "effective_density_of_conduction_states_at_300_K_per_cm3": 6.5e+19, "conduction_bottom_at": "near k = (0, 0.36, 0)", "distance_to_the_next_conduction_band_eV": 0.0, "hole_mass_mₑ": 1.0, "hole_masses_by_direction_mₑ": {"along c": 0.59, "along a": 1.0, "along b": 3.2}, "hole_density_of_states_mass_mₑ": 1.3, "effective_density_of_valence_states_at_300_K_per_cm3": 3.9e+19, "valence_top_at": "Γ", "distance_to_the_next_valence_band_eV": 0.03}, "ground_state": {"method": "r²SCAN+rVV10", "program": "dft", "energy_above_hull_meV_per_atom": 0, "magnetic_order": "none"}, "run_times": {"this_property": ["r²SCAN+rVV10 single point with band energies, 6 runs (32 atoms, 12 k-points): from 16 s (bands at 18 k-points) to 4.2 min (bands at 244 k-points) on 16 vCPUs, summing to 11 min.", "r²SCAN+rVV10 single point with band energies (32 atoms, 12 k-points, bands at 1 k-point): 31 s on 4 vCPUs (AMD EPYC).", "BoltzTraP2, band interpolation and Boltzmann transport (32 atoms, 16 bands, 599 irreducible k-points): 8 s on 4 vCPUs (AMD EPYC).", "Together these used 3.1 vCPU-hours."]}}